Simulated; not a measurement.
{"material": "P2₁3 FeSi(110) on Cmc2₁ Rb₂S₃(100)", "family": "junctions of semiconductors and insulators", "design": {"substrate": "Rb2S3", "film": "FeSi", "fit": 1}, "method": "One abrupt interface between two stoichiometric slabs in vacuum, at 0 K, with the film strained to the substrate. Indices are on the axes of each space group's standard setting. Each crystal was relaxed beforehand in r²SCAN+rVV10 in VASP. The learned potential PET-MAD ranked its faces and endings, and with D3 chose the arrangement, and but for magnetic metals and some other magnets set the film's thinning and inner displacements and each slab's far face, which DFT holds as they are. r²SCAN+rVV10 in our DFT code (PAW, 480 eV, dipole correction) relaxed up to 6 Å on each side of the interface, and the same atoms of each slab alone, for up to three pairs of endings. The values are those of the pair with the highest work of separation less the cost of its two cuts, which is the potential's less what the bare slabs gain in DFT. Band edges are those of the unstrained bulk crystals in HSE06, plus any spin–orbit shift from r²SCAN in VASP, lined up by the atoms' potentials in each slab's middle, and followed to the interface along any field there.", "check_against_measurements": {"summary": "The valence offsets were compared with published measurements on 103 pairs, whatever face was measured, and the conduction offsets on 40, many of them derived from measured gaps. They were 0.91 and 0.93 eV off (root mean square). Half of the valence offsets were within 0.38 eV, but 19 missed by over 1 eV, and the worst by 3.9 eV. Sorted afterwards, those with a face that is said to be made neutral by a partly filled plane, or with a warning of a field, did no better than predicting no change, and those with a gap of over 6 eV were about 1.2 eV off. The work and the dipole are unchecked. About a fifth of the library was added after this comparison: most of its magnets, ordered alloys and semimetals, every crystal of over 24 atoms, and those with Pr, Nd or a noble gas.", "properties": {"valence offset": {"bar": "missed, with a mean error in a change of 0.92 eV, against a bar of 0.35 and 1.76 for predicting no change", "least_change_taken_as_resolved": "0.95 eV"}, "conduction offset": {"bar": "missed, with a mean error in a change of 0.70 eV, against a bar of 0.35 and 1.42 for predicting no change", "least_change_taken_as_resolved": "0.95 eV"}}}, "warnings": ["FeSi is taken to have no magnetic order, and so has no spin here, whether or not r²SCAN would give it a moment.", "Nothing tests how far the two crystals would react in time, or whether this interface could be grown. Other faces, endings or oxygen contents can give very different values."], "caution": "Some of these results are doubtful; see the notes after them.", "substrate": {"formula": "Rb2S3", "space_group": "Cmc2_1", "lattice_lengths_A": [7.463, 10.368, 7.638], "face": "(100)", "cells_in_the_ending": 1, "outer_planes_before_relaxing": "S₂, Rb₄S₂ at 1.7 Å", "on_the_relaxed_bare_face": "each element's outermost atom lies at a depth of 0.0 Å for S and 1.3 Å for Rb", "hse06_gap_eV": 2.4, "r2scan_rvv10_gap_without_spin_orbit_coupling_eV": 1.59, "spin_orbit_coupling_included": true, "bare_ionisation_energy_eV": 5.28, "bare_electron_affinity_eV": 2.88}, "film": {"formula": "FeSi", "space_group": "P2_13", "lattice_lengths_A": [4.399, 4.399, 4.399], "face": "(110)", "cells_in_the_ending": 1, "outer_planes_before_relaxing": "Si, FeSi at 0.6 Å, Fe₂ at 1.3 Å, FeSi at 2.1 Å", "on_the_relaxed_bare_face": "each element's outermost atom lies at a depth of 0.0 Å for Si and 0.6 Å for Fe", "note": "The lattice lengths are the unstrained crystal's, and the bare levels the strained film's.", "hse06_gap_eV": 1.46, "r2scan_rvv10_gap_without_spin_orbit_coupling_eV": 0.33, "spin_orbit_coupling_included": false, "bare_ionisation_energy_eV": 5.95, "bare_electron_affinity_eV": 4.5}, "fit": "3 cells of FeSi(110) on 1 of Rb₂S₃(100), with [1-11] along [001], in 79.2 Å² and 242 atoms; the film is strained by +0.3% and −3.8% in the plane and +1.4% along its normal", "values": {"valence_offset_eV": 0.27, "conduction_offset_eV": -0.67, "work_of_separation_J_per_m2": 1.37, "shortest_distance_across_A": 2.18, "interface_dipole_eV": 0.94, "alignment": "straddling (type I), with the lower conduction edge in FeSi and the higher valence edge in FeSi"}, "standard_errors": {}, "definitions": {"valence_offset_eV": "The film's valence edge less the substrate's.", "conduction_offset_eV": "The film's conduction edge less the substrate's.", "work_of_separation_J_per_m2": "The energy to part the interface into two relaxed slabs, with the film still strained.", "shortest_distance_across_A": "The shortest distance between an atom of the substrate and one of the film.", "interface_dipole_eV": "How far joining raises the film's levels against the substrate's, from where a common vacuum level puts them."}, "search": ["the learned potential PET-MAD, with D3's dispersion, relaxed 32 placings, and has a work of separation of 1.53 J/m² for this one", "Rb₂S₃ ends, before relaxing and in one cell of its face, in S₂, Rb₄S₂ at 1.7 Å", "FeSi ends, before relaxing and in one cell of its face, in Si, FeSi at 0.6 Å, Fe₂ at 1.3 Å, FeSi at 2.1 Å", "FeSi is chiral, and the search may have laid it in either hand"], "other_endings": [], "bonding": "shortest distance across 2.18 Å (Si–S, the film's atom first); contacts within 1.17 times their covalent radii and 0.7 Å of both atoms' shortest: Si–S 3.8 per nm² at 2.18–2.24 Å, Fe–S 6.3 per nm² at 2.22–2.35 Å, Si–Rb 3.8 per nm² at 3.57–3.83 Å, Fe–Rb 2.5 per nm² at 3.94–4.03 Å", "structure": {"cell_A": [[7.638, 0.0, 0.0], [0.0, 10.368, 0.0], [0.0, 0.0, 57.6]], "symbols": "S S Rb Rb Rb Rb S S S S S S Rb Rb Rb Rb S S S S S S Rb Rb Rb Rb S S S S S S Rb Rb Rb Rb S S S S S S Rb Rb Rb Rb S S S S Si Fe Si Fe Fe Fe Si Si Si Fe Si Fe Fe Fe Si Si Si Fe Si Fe Fe Fe Si Si Si Fe Si Fe Fe Fe Si Si Si Fe Si Fe Fe Fe Si Si Si Fe Si Fe Fe Fe Si Si Si Fe Si Fe Fe Fe Si Si Si Fe Si Fe Fe Fe Si Si Si Fe Si Fe Fe Fe Si Si Si Fe Si Fe Fe Fe Si Si Si Fe Si Fe Fe Fe Si Si Si Fe Si Fe Fe Fe Si Si Si Fe Si Fe Fe Fe Si Si Si Fe Si Fe Fe Fe Si Si Si Fe Si Fe Fe Fe Si Si Si Fe Si Fe Fe Fe Si Si Si Fe Si Fe Fe Fe Si Si Si Fe Si Fe Fe Fe Si Si Si Fe Si Fe Fe Fe Si Si Si Fe Si Fe Fe Fe Si Si Si Fe Si Fe Fe Fe Si Si Si Fe Si Fe Fe Fe Si Si Si Fe Si Fe Fe Fe Si Si Si Fe Si Fe Fe Fe Si Si", "substrate_atoms": 50, "positions_from_the_learned_potential_A": [[6.47, 3.04, 6.72], [2.65, 7.33, 6.72], [3.85, 9.7, 8.56], [0.04, 0.66, 8.56], [5.61, 6.09, 8.04], [1.79, 4.27, 8.03], [1.47, 7.5, 8.41], [5.3, 2.86, 8.41], [2.61, 6.86, 10.04], [6.44, 3.51, 10.05], [6.4, 8.59, 10.37], [2.59, 1.79, 10.38], [3.8, 4.44, 12.07], [7.62, 5.93, 12.07], [5.51, 1.08, 12.07], [1.69, 9.28, 12.07], [1.4, 2.13, 12.07], [5.22, 8.23, 12.07], [2.57, 1.68, 13.74], [6.39, 8.69, 13.74], [6.39, 3.5, 14.13], [2.57, 6.86, 14.13], [3.8, 9.63, 15.8], [7.62, 0.74, 15.8], [5.51, 6.27, 15.8], [1.69, 4.1, 15.8], [1.4, 7.32, 15.8], [5.22, 3.05, 15.8], [2.57, 6.86, 17.47], [6.39, 3.5, 17.47], [6.39, 8.69, 17.86], [2.57, 1.68, 17.86], [3.77, 4.36, 19.34], [0.12, 5.97, 19.55], [5.6, 1.04, 19.74], [1.68, 9.23, 19.66], [1.36, 2.11, 19.52], [5.13, 8.19, 19.45], [2.47, 1.7, 21.22], [6.36, 8.41, 21.13], [5.89, 2.17, 22.94], [3.0, 6.73, 21.38], [3.91, 9.48, 22.99], [0.31, 10.13, 23.85], [6.16, 5.78, 23.47], [2.52, 4.28, 23.32], [1.4, 7.22, 22.62], [4.81, 2.54, 24.68], [3.73, 7.08, 25.37], [0.54, 3.1, 25.43], [3.12, 2.77, 50.88], [6.52, 8.26, 50.3], [5.73, 10.34, 50.32], [6.6, 1.95, 49.63], [3.97, 1.13, 49.47], [0.01, 10.13, 48.72], [4.84, 3.19, 48.9], [5.79, 8.72, 48.19], [5.74, 0.95, 47.82], [3.97, 10.01, 47.22], [3.23, 1.71, 47.22], [3.99, 3.69, 46.5], [6.51, 9.74, 46.34], [5.12, 1.47, 45.65], [7.37, 1.48, 45.64], [3.23, 0.08, 45.09], [3.22, 2.67, 44.66], [6.52, 8.29, 44.08], [5.76, 10.35, 44.08], [6.53, 1.96, 43.36], [3.97, 1.09, 43.22], [0.03, 10.11, 42.5], [4.83, 3.21, 42.49], [5.78, 8.72, 41.93], [5.76, 0.94, 41.51], [3.98, 10.02, 40.93], [3.22, 1.71, 40.93], [3.99, 3.69, 40.21], [6.52, 9.73, 40.06], [5.13, 1.47, 39.35], [7.38, 1.48, 39.34], [3.23, 0.08, 38.78], [3.22, 2.67, 38.36], [6.52, 8.29, 37.78], [5.76, 10.35, 37.77], [6.53, 1.96, 37.06], [3.97, 1.09, 36.91], [0.03, 10.11, 36.2], [4.83, 3.21, 36.19], [5.78, 8.72, 35.63], [5.76, 0.94, 35.2], [3.98, 10.02, 34.63], [3.22, 1.71, 34.62], [3.99, 3.69, 33.91], [6.52, 9.73, 33.76], [5.13, 1.47, 33.05], [7.38, 1.48, 33.03], [3.23, 0.08, 32.47], [3.22, 2.67, 32.05], [6.53, 8.29, 31.48], [5.76, 10.36, 31.47], [6.54, 1.96, 30.77], [3.97, 1.1, 30.61], [0.02, 10.1, 29.91], [4.82, 3.22, 29.89], [5.8, 8.72, 29.33], [5.74, 0.97, 28.93], [4.0, 10.02, 28.36], [3.19, 1.73, 28.2], [1.45, 0.23, 27.66], [6.49, 9.8, 27.49], [5.05, 1.43, 26.68], [7.35, 1.45, 26.81], [3.2, 0.11, 26.28], [5.67, 6.22, 50.88], [1.43, 1.35, 50.3], [0.64, 3.43, 50.32], [1.51, 5.41, 49.63], [6.51, 4.58, 49.47], [2.55, 3.22, 48.72], [7.39, 6.65, 48.9], [0.7, 1.81, 48.19], [0.64, 4.41, 47.82], [6.51, 3.09, 47.22], [5.77, 5.16, 47.22], [6.54, 7.15, 46.5], [1.42, 2.83, 46.34], [0.03, 4.93, 45.65], [2.28, 4.94, 45.64], [5.78, 3.54, 45.09], [5.76, 6.12, 44.66], [1.43, 1.38, 44.08], [0.67, 3.44, 44.08], [1.44, 5.42, 43.36], [6.52, 4.55, 43.22], [2.58, 3.2, 42.5], [7.38, 6.67, 42.49], [0.69, 1.81, 41.93], [0.67, 4.39, 41.51], [6.52, 3.11, 40.93], [5.76, 5.17, 40.93], [6.53, 7.14, 40.21], [1.43, 2.82, 40.06], [0.03, 4.93, 39.35], [2.29, 4.94, 39.34], [5.78, 3.54, 38.78], [5.76, 6.12, 38.36], [1.43, 1.38, 37.78], [0.67, 3.44, 37.77], [1.44, 5.42, 37.06], [6.52, 4.55, 36.91], [2.58, 3.2, 36.2], [7.38, 6.67, 36.19], [0.69, 1.81, 35.63], [0.67, 4.39, 35.2], [6.52, 3.11, 34.63], [5.76, 5.17, 34.62], [6.53, 7.14, 33.91], [1.43, 2.82, 33.76], [0.03, 4.93, 33.05], [2.29, 4.94, 33.03], [5.78, 3.54, 32.47], [5.76, 6.12, 32.05], [1.44, 1.37, 31.48], [0.67, 3.44, 31.48], [1.45, 5.42, 30.78], [6.52, 4.56, 30.61], [2.57, 3.19, 29.92], [7.37, 6.68, 29.89], [0.71, 1.8, 29.33], [0.65, 4.41, 28.95], [6.53, 3.09, 28.37], [5.76, 5.19, 28.26], [4.03, 3.7, 27.69], [1.39, 2.89, 27.5], [0.06, 4.87, 26.76], [2.33, 4.95, 26.94], [5.76, 3.67, 26.28], [0.58, 9.68, 50.88], [3.98, 4.8, 50.3], [3.18, 6.88, 50.32], [4.06, 8.86, 49.63], [1.42, 8.04, 49.47], [5.1, 6.68, 48.72], [2.3, 10.1, 48.9], [3.25, 5.27, 48.19], [3.19, 7.86, 47.82], [1.42, 6.55, 47.22], [0.68, 8.62, 47.22], [1.44, 0.23, 46.5], [3.97, 6.29, 46.34], [2.57, 8.39, 45.65], [4.83, 8.39, 45.64], [0.69, 7.0, 45.09], [0.67, 9.58, 44.66], [3.98, 4.84, 44.08], [3.22, 6.9, 44.08], [3.99, 8.87, 43.36], [1.43, 8.01, 43.22], [5.13, 6.66, 42.5], [2.29, 10.12, 42.49], [3.23, 5.27, 41.93], [3.22, 7.85, 41.51], [1.43, 6.56, 40.93], [0.67, 8.63, 40.93], [1.44, 0.23, 40.21], [3.97, 6.28, 40.06], [2.58, 8.39, 39.35], [4.83, 8.4, 39.34], [0.69, 7.0, 38.78], [0.67, 9.58, 38.36], [3.98, 4.84, 37.78], [3.22, 6.9, 37.77], [3.99, 8.87, 37.06], [1.43, 8.01, 36.91], [5.13, 6.66, 36.2], [2.29, 10.12, 36.19], [3.23, 5.27, 35.63], [3.22, 7.85, 35.2], [1.43, 6.56, 34.63], [0.67, 8.63, 34.62], [1.44, 0.23, 33.91], [3.97, 6.28, 33.76], [2.58, 8.39, 33.05], [4.83, 8.4, 33.03], [0.69, 7.0, 32.47], [0.67, 9.58, 32.05], [3.98, 4.83, 31.49], [3.22, 6.9, 31.48], [3.99, 8.88, 30.77], [1.43, 8.02, 30.61], [5.11, 6.66, 29.92], [2.28, 10.14, 29.88], [3.26, 5.27, 29.34], [3.2, 7.88, 28.93], [1.45, 6.55, 28.39], [0.64, 8.63, 28.2], [6.57, 7.15, 27.66], [3.98, 6.38, 27.49], [2.57, 8.36, 26.77], [4.92, 8.42, 26.73], [0.7, 7.0, 26.24]], "relaxed_positions_A": [[6.47, 3.04, 6.72], [2.65, 7.33, 6.72], [3.85, 9.7, 8.56], [0.04, 0.66, 8.56], [5.61, 6.09, 8.04], [1.79, 4.27, 8.03], [1.47, 7.5, 8.41], [5.3, 2.86, 8.41], [2.61, 6.86, 10.04], [6.44, 3.51, 10.05], [6.4, 8.59, 10.37], [2.59, 1.79, 10.38], [3.8, 4.44, 12.07], [7.62, 5.93, 12.07], [5.51, 1.08, 12.07], [1.69, 9.28, 12.07], [1.4, 2.13, 12.07], [5.22, 8.23, 12.07], [2.57, 1.68, 13.74], [6.39, 8.69, 13.74], [6.39, 3.5, 14.13], [2.57, 6.86, 14.13], [3.8, 9.63, 15.8], [7.62, 0.74, 15.8], [5.51, 6.27, 15.8], [1.69, 4.1, 15.8], [1.4, 7.32, 15.8], [5.22, 3.05, 15.8], [2.57, 6.86, 17.47], [6.39, 3.5, 17.47], [6.39, 8.69, 17.86], [2.57, 1.68, 17.86], [3.77, 4.38, 19.34], [0.12, 5.93, 19.55], [5.6, 1.03, 19.73], [1.69, 9.23, 19.62], [1.35, 2.12, 19.51], [5.15, 8.18, 19.48], [2.51, 1.72, 21.2], [6.43, 8.38, 21.14], [5.94, 2.28, 22.9], [2.95, 6.76, 21.39], [3.94, 9.51, 22.94], [0.27, 10.17, 23.82], [6.11, 5.81, 23.43], [2.45, 4.26, 23.27], [1.42, 7.23, 22.73], [4.81, 2.6, 24.66], [3.72, 7.14, 25.35], [0.6, 3.02, 25.44], [3.12, 2.77, 50.88], [6.52, 8.26, 50.3], [5.73, 10.34, 50.32], [6.6, 1.95, 49.64], [3.97, 1.13, 49.47], [0.01, 10.13, 48.72], [4.85, 3.19, 48.9], [5.79, 8.72, 48.19], [5.74, 0.95, 47.82], [3.97, 10.01, 47.23], [3.23, 1.71, 47.22], [3.99, 3.69, 46.51], [6.51, 9.75, 46.34], [5.12, 1.47, 45.66], [7.37, 1.48, 45.64], [3.23, 0.09, 45.09], [3.22, 2.67, 44.67], [6.53, 8.29, 44.09], [5.76, 10.35, 44.08], [6.53, 1.96, 43.37], [3.98, 1.09, 43.22], [0.03, 10.12, 42.51], [4.83, 3.21, 42.5], [5.78, 8.73, 41.94], [5.76, 0.94, 41.51], [3.98, 10.02, 40.94], [3.22, 1.71, 40.93], [3.99, 3.69, 40.22], [6.52, 9.74, 40.07], [5.13, 1.47, 39.36], [7.38, 1.48, 39.34], [3.23, 0.09, 38.78], [3.22, 2.67, 38.36], [6.53, 8.29, 37.78], [5.76, 10.35, 37.78], [6.53, 1.96, 37.06], [3.98, 1.09, 36.91], [0.03, 10.12, 36.2], [4.83, 3.21, 36.19], [5.78, 8.73, 35.63], [5.76, 0.94, 35.21], [3.98, 10.02, 34.63], [3.22, 1.71, 34.62], [3.99, 3.69, 33.91], [6.52, 9.74, 33.76], [5.13, 1.47, 33.05], [7.38, 1.48, 33.04], [3.23, 0.09, 32.48], [3.22, 2.67, 32.06], [6.53, 8.29, 31.49], [5.76, 10.35, 31.47], [6.53, 1.96, 30.77], [3.98, 1.1, 30.62], [0.02, 10.1, 29.91], [4.82, 3.23, 29.88], [5.79, 8.72, 29.32], [5.75, 0.96, 28.92], [4.0, 10.02, 28.37], [3.2, 1.72, 28.26], [1.43, 0.23, 27.67], [6.5, 9.78, 27.48], [5.06, 1.42, 26.68], [7.35, 1.47, 26.78], [3.18, 0.15, 26.29], [5.67, 6.22, 50.88], [1.43, 1.35, 50.3], [0.64, 3.43, 50.32], [1.51, 5.41, 49.64], [6.51, 4.58, 49.47], [2.55, 3.22, 48.72], [7.39, 6.65, 48.9], [0.7, 1.81, 48.19], [0.65, 4.41, 47.82], [6.51, 3.09, 47.23], [5.77, 5.16, 47.22], [6.54, 7.15, 46.51], [1.42, 2.83, 46.34], [0.03, 4.93, 45.66], [2.28, 4.94, 45.64], [5.78, 3.54, 45.09], [5.76, 6.12, 44.67], [1.43, 1.38, 44.09], [0.67, 3.44, 44.08], [1.44, 5.42, 43.37], [6.52, 4.55, 43.22], [2.58, 3.2, 42.51], [7.38, 6.67, 42.5], [0.69, 1.81, 41.94], [0.67, 4.39, 41.51], [6.53, 3.11, 40.94], [5.76, 5.17, 40.93], [6.53, 7.14, 40.22], [1.43, 2.82, 40.07], [0.03, 4.93, 39.36], [2.29, 4.94, 39.34], [5.78, 3.54, 38.78], [5.76, 6.12, 38.36], [1.43, 1.38, 37.78], [0.67, 3.44, 37.78], [1.44, 5.42, 37.06], [6.52, 4.55, 36.91], [2.58, 3.2, 36.2], [7.38, 6.67, 36.19], [0.69, 1.81, 35.63], [0.67, 4.39, 35.21], [6.53, 3.11, 34.63], [5.76, 5.17, 34.62], [6.53, 7.14, 33.91], [1.43, 2.82, 33.76], [0.03, 4.93, 33.05], [2.29, 4.94, 33.04], [5.78, 3.54, 32.48], [5.76, 6.12, 32.06], [1.43, 1.37, 31.49], [0.67, 3.44, 31.47], [1.44, 5.42, 30.79], [6.53, 4.56, 30.61], [2.56, 3.2, 29.94], [7.38, 6.7, 29.88], [0.71, 1.8, 29.33], [0.67, 4.41, 28.93], [6.55, 3.1, 28.36], [5.76, 5.19, 28.29], [4.02, 3.69, 27.7], [1.41, 2.86, 27.5], [0.07, 4.85, 26.71], [2.34, 4.93, 26.89], [5.73, 3.71, 26.3], [0.58, 9.68, 50.88], [3.98, 4.8, 50.3], [3.19, 6.88, 50.32], [4.06, 8.86, 49.64], [1.42, 8.04, 49.47], [5.1, 6.68, 48.72], [2.3, 10.1, 48.9], [3.25, 5.27, 48.19], [3.19, 7.86, 47.82], [1.42, 6.55, 47.23], [0.68, 8.62, 47.22], [1.44, 0.23, 46.51], [3.97, 6.29, 46.34], [2.57, 8.39, 45.66], [4.83, 8.39, 45.64], [0.69, 7.0, 45.09], [0.67, 9.58, 44.67], [3.98, 4.84, 44.09], [3.22, 6.9, 44.08], [3.99, 8.87, 43.37], [1.43, 8.01, 43.22], [5.13, 6.66, 42.51], [2.29, 10.12, 42.5], [3.23, 5.27, 41.94], [3.22, 7.85, 41.51], [1.43, 6.56, 40.94], [0.67, 8.63, 40.93], [1.44, 0.23, 40.22], [3.98, 6.28, 40.07], [2.58, 8.39, 39.36], [4.83, 8.4, 39.34], [0.69, 7.0, 38.78], [0.67, 9.58, 38.36], [3.98, 4.84, 37.78], [3.22, 6.9, 37.78], [3.99, 8.87, 37.06], [1.43, 8.01, 36.91], [5.13, 6.66, 36.2], [2.29, 10.12, 36.19], [3.23, 5.27, 35.63], [3.22, 7.85, 35.21], [1.43, 6.56, 34.63], [0.67, 8.63, 34.62], [1.44, 0.23, 33.91], [3.98, 6.28, 33.76], [2.58, 8.39, 33.05], [4.83, 8.4, 33.04], [0.69, 7.0, 32.48], [0.67, 9.58, 32.06], [3.98, 4.84, 31.5], [3.22, 6.9, 31.47], [3.99, 8.87, 30.77], [1.43, 8.02, 30.61], [5.12, 6.66, 29.92], [2.28, 10.14, 29.88], [3.26, 5.26, 29.34], [3.22, 7.88, 28.92], [1.46, 6.54, 28.38], [0.64, 8.61, 28.21], [6.56, 7.14, 27.64], [3.98, 6.37, 27.47], [2.54, 8.37, 26.77], [4.9, 8.43, 26.74], [0.72, 6.99, 26.23]], "largest_force_eV_per_A": 0.041}, "notes_on_the_results": {"warnings": ["Alone, the slab of FeSi has states deep in its gap, as a face that isn't fully reconstructed does. Its bare levels, the dipole and the work may therefore be far from a real surface's, and so may the line-up where the crystals hardly bond.", "The joined cell has next to no gap in r²SCAN, so the offsets depend on how the states there are filled.", "The joined cell has rearranged, moving an atom of S in Rb₂S₃ by 2.0 Å, and another search could end elsewhere.", "The crystals have begun to react or mix, and the values include that. These atoms have lost at least half of their shortest bonds to their own crystal, and are bonded to the other: 1 S of Rb₂S₃ (from S to Si) and 2 S of Rb₂S₃ (from S to Fe)."]}, "run_times": ["structure search with the learned potential PET-MAD and D3 (242 atoms): 501 s on 16 vCPUs (Intel Xeon).", "r²SCAN+rVV10 potentials and edges of a bulk crystal in our DFT code, 2 runs (8 to 10 atoms): 6 to 9 s each on 16 vCPUs (AMD EPYC).", "HSE06 band edges of a bulk crystal in our DFT code, 2 runs (8 to 10 atoms): 10 to 13 s each on 16 vCPUs (AMD EPYC).", "r²SCAN+rVV10 relaxation of a slab in our DFT code, 3 runs (50 to 242 atoms): 52 to 981 s each on 16 vCPUs (AMD EPYC, Intel Xeon).", "r²SCAN+rVV10 single point of a slab in our DFT code, 3 runs (50 to 242 atoms): 27 to 726 s each on 16 vCPUs (AMD EPYC)."]}